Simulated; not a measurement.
{"series": "Pairs of C on a site of O with a defect on a site of Ga in β-Ga2O3, at the charge 0", "what_changes": "the partner", "about": "These values are gathered from the members' own records, and the series may have further members that aren't given here. A pair of members is compared in the methods that have both. The methods disagree on it if two put it in opposite orders, each by more than any stated margin, and it's otherwise too close to tell if one is within that margin. Signs are counted likewise. A percentage is null where the mean size is within the margin. Agreement between methods doesn't show that they're right.", "quantities": [{"quantity": "the relaxation volume, in Å³", "methods_and_checks": ["Plane-wave PAW DFT, from supercells' stresses, with each method on its own lattice. Against measurements, and as a share of their mean size, HSE06 missed the volumes of 12 dopants in Si, Ge, GaAs and diamond by 20% on average, the pressure shifts of 16 levels in Si, Ge, GaAs and InP by 19%, and the traceless dipoles of 6 defects in Si and diamond by 26%, with every clear sign right. Most of those levels' shifts are largely the band's own. No other host was checked, and so no oxide or nitride."], "members": [{"member": "Ca on a site of Ga", "HSE06": 14.2, "DD-r²SCAN": 13.6, "r²SCAN": 13.8}, {"member": "Fe on a site of Ga", "note": "In the search this pair lay above its separated parts at every Fermi level, so it isn't bound, and would last only while they can't move.", "HSE06": 6.9, "DD-r²SCAN": 7.1, "r²SCAN": 6.9}, {"member": "Ge on a site of Ga", "HSE06": 3.6, "DD-r²SCAN": 3.6, "r²SCAN": 3.6}, {"member": "Mg on a site of Ga", "HSE06": 6.2, "DD-r²SCAN": 5.8, "r²SCAN": 5.9}, {"member": "Si on a site of Ga", "HSE06": -0.1, "DD-r²SCAN": 0.1, "r²SCAN": 0.0}, {"member": "Zn on a site of Ga", "HSE06": 8.1, "DD-r²SCAN": 7.8, "r²SCAN": 7.5}], "agreement": {"margin": 0.7, "all methods": {"on_each_member's_sign": {"agree": 5, "disagree": 0, "too_close_to_tell": 1}, "on_each_pair's_order": {"agree": 13, "disagree": 0, "too_close_to_tell": 2}}, "DD-r²SCAN against HSE06": {"on_each_member's_sign": {"agree": 5, "disagree": 0, "too_close_to_tell": 1}, "on_each_pair's_order": {"agree": 13, "disagree": 0, "too_close_to_tell": 2}, "mean_difference": -0.15, "mean_absolute_difference_as_percent_of_the_mean_size": 4.3, "mean_absolute_difference_in_changes_between_members_as_percent_of_their_mean_size": 7.1}, "r²SCAN against HSE06": {"on_each_member's_sign": {"agree": 5, "disagree": 0, "too_close_to_tell": 1}, "on_each_pair's_order": {"agree": 13, "disagree": 0, "too_close_to_tell": 2}, "mean_difference": -0.2, "mean_absolute_difference_as_percent_of_the_mean_size": 3.6, "mean_absolute_difference_in_changes_between_members_as_percent_of_their_mean_size": 5.8}}}]}